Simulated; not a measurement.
{"formula": "Y9InSi3S21", "space_group": "R3", "property": "Bader charges", "method": {"name": "r²SCAN, with Bader's analysis of the density", "program": "our DFT code", "known_error": "In our tests on over 100 crystals, our DFT code's and VASP's mean charges of an element differed by 0.01 e in the median, and by about 0.3 e at most, in perchlorates, where our DFT code's match a calculation with all the electrons."}, "notes": ["Sites are numbered by element in the order of the structure's list, and are given only where an element's atoms differ by 0.05 e or more.", "A Bader charge is not an oxidation state: in a salt it's usually smaller, and in an alloy it also counts how the atoms share the space.", "Our own script averages the atoms' charges, and gives any maximum of the density on a bond between two like atoms of a non-metal or metalloid to those atoms.", "The remaining notes are on the crystal's structure and ground state.", "The gap in r²SCAN is typically 20 to 30% too narrow, by our tests."], "structure": {"cell": {"a": 17.138, "c": 17.038}, "sites": [["Y", "9b", 0.0305, 0.1983, 0], ["Y", "9b", 0.0323, 0.1879, 0.6613], ["Y", "9b", 0.0348, 0.1998, 0.3218], ["Y", "9b", 0.1665, 0.6987, 0.489], ["Y", "9b", 0.1679, 0.7009, 0.166], ["Y", "9b", 0.1771, 0.6979, 0.8279], ["In", "3a", 0, 0, 0.4005], ["In", "3a", 0, 0, 0.9008], ["Si", "9b", 0.0011, 0.6698, 0.0237], ["Si", "9b", 0.0034, 0.3335, 0.5238], ["S", "9b", 0.0047, 0.6691, 0.9006], ["S", "9b", 0.0054, 0.3367, 0.4006], ["S", "9b", 0.0153, 0.5604, 0.4061], ["S", "9b", 0.0219, 0.1374, 0.4793], ["S", "9b", 0.0225, 0.5635, 0.7411], ["S", "9b", 0.0222, 0.139, 0.8198], ["S", "9b", 0.0233, 0.5676, 0.073], ["S", "9b", 0.0227, 0.1417, 0.1525], ["S", "9b", 0.1202, 0.3515, 0.9074], ["S", "9b", 0.1247, 0.3506, 0.5741], ["S", "9b", 0.1243, 0.3585, 0.2388], ["S", "9b", 0.1366, 0.1169, 0.9799], ["S", "9b", 0.1396, 0.1149, 0.3192], ["S", "9b", 0.1422, 0.1192, 0.6524]], "relaxed_in": "r²SCAN", "starting_structure": "a guess, made by putting other elements into another crystal's structure, and relaxing or resizing it with learned potentials"}, "values": {"mean_charges_e": {"Y": 2.06, "In": 1.38, "Si": 2.71, "S": -1.34}, "charges_of_unlike_sites_e": {"S1": -1.41, "S2": -1.41, "S3": -1.37, "S4": -1.25, "S5": -1.37, "S6": -1.27, "S7": -1.37, "S8": -1.31, "S9": -1.37, "S10": -1.37, "S11": -1.37, "S12": -1.26, "S13": -1.27, "S14": -1.31}, "mean_basin_volumes_Å3": {"Y": 14.6, "In": 14.0, "Si": 5.3, "S": 26.7}}, "ground_state": {"method": "r²SCAN", "program": "our DFT code", "energy_above_hull_meV_per_atom": 1, "magnetic_order": "none"}, "run_times": {"this_property": ["Our DFT code, r²SCAN single point with Bader charges (68 atoms, 54 k-points): 73 s on 16 vCPUs (AMD EPYC)."]}}